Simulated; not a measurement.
{"series": "Core-level shifts of the host's atoms around a guest on a site of Zn next to Sn on a site of Ga in crystalline InGaZnO₄, with Ga and Zn ordered in rows", "what_changes": "the guest and the charge, and with them at times the shape or the kind of site", "about": "These values are gathered from the members' own records, and the series may have further members that aren't given here. A pair of members is compared in the methods that have both. The methods disagree on it if two put it in opposite orders, each by more than any stated margin, and it's otherwise too close to tell if one is within that margin. Signs are counted likewise. A percentage is null where the mean size is within the margin. Agreement between methods doesn't show that they're right.", "quantities": [{"quantity": "the O 1s shift of any O that is bonded to H, or else of the defect's own O, or else of the one whose bonds it changes most, or if our count of bonds finds none, of the one within 5.5 Å that has the largest initial-state shift, against its own site in the perfect crystal (or, if it's on none, the mean of the sites), in eV", "methods_and_checks": ["Each is a ΔSCF shift in VASP, with a whole core hole, on r²SCAN's structure in a cell of 168 sites, and is positive for a higher binding energy. A small v is a vacancy. This method missed its lab check: r²SCAN's shifts of hosts' atoms were a mean 56% off those measured for the same bonds at surfaces, at interfaces and in films, mostly too large at charged defects and too small at neutral ones, and its shifts of guests were 89% off. That of Si–H in silicon had the wrong sign, and no metal's line was checked."], "members": [{"member": "Li_Zn–Sn_Ga(0)", "note": "The O is on or near a site of its own, 2.1 Å from the nearest part of the defect, and has 1 Ga at 1.89 Å, 1 Zn at 2.01 Å, 1 Li at 2.08 Å and 1 Sn at 2.08 Å. Another O's initial-state shift in r²SCAN is the other way, -0.57 eV against this one's +0.20.", "r²SCAN": 0.24, "HSE06": 0.25, "PBEsol": 0.18}, {"member": "Mg_Zn–Sn_Ga(+1)", "note": "The O is on or near a site of its own, 2.0 Å from the nearest part of the defect, and has 1 Ga at 1.91 Å, 1 Mg at 1.99 Å, 1 Sn at 1.99 Å and 1 Zn at 2.41 Å.", "r²SCAN": 0.7, "HSE06": 0.73, "PBEsol": 0.61}], "agreement": {"margin": 0.1, "all methods": {"on_each_member's_sign": {"agree": 2, "disagree": 0}, "on_each_pair's_order": {"agree": 1, "disagree": 0}}, "HSE06 against r²SCAN": {"on_each_member's_sign": {"agree": 2, "disagree": 0}, "on_each_pair's_order": {"agree": 1, "disagree": 0}, "mean_difference": 0.02, "mean_absolute_difference_as_percent_of_the_mean_size": 4.3, "mean_absolute_difference_in_changes_between_members_as_percent_of_their_mean_size": 4.3}, "PBEsol against r²SCAN": {"on_each_member's_sign": {"agree": 2, "disagree": 0}, "on_each_pair's_order": {"agree": 1, "disagree": 0}, "mean_difference": -0.075, "mean_absolute_difference_as_percent_of_the_mean_size": 16.0, "mean_absolute_difference_in_changes_between_members_as_percent_of_their_mean_size": 6.5}}}]}